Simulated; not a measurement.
{"film": "amorphous In–Ga–Zn oxide (In:Ga:Zn = 1:1:2)", "defect": "an added N₂ molecule", "series": "N₂ molecules in amorphous In–Ga–Zn oxide (In:Ga:Zn = 1:1:2), from site to site", "method": "Plane-wave PAW DFT in our DFT code, at the one k-point (¼, ¼, ¼) and at the film's own fixed lattice. r²SCAN found the structures, with the middle of a smooth cutoff at 330 eV in the searches and then at 540 eV. HSE06, DD-PBE0 and HISS are single points at those structures, at 510 eV. DD-PBE0 has 1/ε∞ = 0.28 of exact exchange, by the film's calculated ε∞, and HISS is a double range-separated hybrid. An even number of electrons was relaxed without spin, and then tested for a lower magnetic state in r²SCAN, but not in the hybrids. \"HSE06, relaxed\" is no single point, but has each structure converged again in HSE06. At each charge DFT relaxed starting structures about the site. Where a first round of those gave a form of the wanted sort, with an even number of electrons, a learned potential proposed more. The lowest form of that sort was taken, which needn't be the lowest in the cell. Where hops were searched, it then settled, step by step, into any lower minimum that it reaches with its charge kept, either over less than 0.2 eV or, if that minimum is no hop away, by a way no higher than its lowest hop. The film wasn't annealed about it. Only whole, neutral N₂ was searched. The first starts lay within about 3.5 Å of the chosen O, and were followed wherever they relaxed to. No dispersion correction was added, which would lower a molecule's energy in the film. Its turning and rattling are treated as harmonic vibrations, which is crude in a wide void. A formation energy counts from the free molecule at rest. The edges are from a 2×2×2 mesh through Γ. Electrons that spread over more than a quarter of the atoms are the band's, and give no value. Atoms' charges and spins, lengths and harmonic wavenumbers are r²SCAN's, the last with all but the defect's own atoms held. A free energy adds the ideal gases, those atoms' modes and an O₂'s spin states, less the chosen O's three modes for each O of the film that those atoms include or replace, and no other change in the film's vibrations or edges. To see whether the glass itself had relaxed, each of r²SCAN's forms was undone and relaxed, which can miss a gain. A form one hop away wasn't, and may include one. It's the end of a hop that was recorded, and others may end lower. In, Ga and Zn count as bonded to O, F or N within 2.65, 2.35 and 2.5 Å, and to Cl within 0.35 more. Two anions are bonded within 2.1 Å, or 2.3 with Cl. A metal's count of O leaves out an added O₂. Its bond to O is broken or made if it passes that length by 0.15 Å on both sides. Coordinates are in Å from the middle of the defect's anions, or from the O that has most of a lone hole, as are a form's distances to the chosen site and to other forms. The film's change leaves out any atom that is added or taken out, with its bonds.", "film's_making": "The film is modelled by 8 cubic, periodic and stoichiometric cells of 162 atoms, with no surface and no hydrogen of their own. A learned potential cooled each from a melt, at 30 K/ps from 1,900 to 700 K, at no pressure. Most compositions were cooled more slowly, but those like this one then tend to crystallise. r²SCAN relaxed the cells to zero pressure, though a cube keeps a shear stress of about 1 GPa, and aged them: it put a vacancy (neutral, and +2) or a proton at each O, or a hydride beside each metal atom, relaxed, undid that and relaxed again, and kept any form that was over 0.04 eV lower with no O–O or metal–metal bond. A wider search can still find lower ones. A sputtered or ALD film isn't made so, and its structure may differ.", "known_errors": "At 30 sites of ten such defects in three compositions, r²SCAN's search was repeated with up to twice the starts and other random shakes. Of their 55 forms, 51 kept their energy within 0.05 eV. The other four differed by 0.3 to 0.5 eV (20 to 35% of r²SCAN's mean gap), two each way, so a search can miss a lower form. In cells four times as large, relaxed again in r²SCAN at the lower cutoff and with no new search, 55 formation energies moved by 0.13 eV, and 39 levels by 0.12 (root mean squares; both about 9% of that gap). Those of charged added O, of two holes and of two trapped electrons moved by up to 0.5. At the same structures, 16 r²SCAN levels differed in VASP by 0.04 eV, and 47 formation energies by 0.08 (root mean squares; 3 and 6% of that gap).", "lab_check": "No energy or level of this defect in an amorphous film was compared with a measurement, so those and their trends with composition are unchecked.", "cell": {"atoms": "In18 Ga18 Zn36 O90", "side_Å": 12.8, "film's_density_g/cm³": 5.67}, "site": "cell 6, site 84, an O that was chosen beside its cell's widest void", "cell's_gap_eV": {"r²SCAN": 1.37, "HSE06": 2.51, "DD-PBE0": 3.5, "HISS": 3.43, "HSE06, relaxed": 2.55}, "charges": [{"charge": "0", "starting_structures": "27", "it_is": "an N₂ molecule", "bonds": ["N–N at 1.097 Å"], "its_anions": [{"atom": "N", "its_metals_(and_how_many_O_each_has)": "none", "Bader_charge_e": -0.03}, {"atom": "N", "its_metals_(and_how_many_O_each_has)": "none", "Bader_charge_e": -0.06}], "from_the_chosen_site_Å": 2.74, "film's_change": {"furthest_move": "Zn by 0.51 Å", "move_over_0.5_Å": "1 Zn", "bonds_broken": "1 Zn–O", "bonds_made": "1 Zn–O"}, "atoms_within_3.5_Å_xyz": "N 0.35 -0.35 -0.25; N -0.35 0.35 0.25; O -0.30 2.49 -1.37; Zn 2.14 0.87 1.83; O -1.14 -0.89 2.59; Zn 0.62 1.14 -2.72; In -2.67 -0.66 1.23; O -2.86 -0.72 -0.80; Zn 0.14 3.18 0.40; O 2.40 0.86 -2.00; O -0.26 -2.56 -2.05; O 3.03 -0.68 1.11; Ga 1.03 -3.10 -0.89; O 1.97 2.61 0.89; Zn -0.45 -2.66 2.09; Zn 3.29 -0.48 -0.85; O 0.99 -3.17 0.92; Zn -2.09 -2.53 -1.19", "its_own_atoms'_wavenumbers_cm⁻¹": [2362, 226, 178, 141, 127, 104], "formation_energy_eV": {"r²SCAN": 0.33, "HSE06": 0.67, "DD-PBE0": 0.64, "HISS": 0.55, "HSE06, relaxed": 0.67}, "to_add_for_a_free_energy_eV": {"against": "1 bar of N₂", "100 °C": 0.56}}], "note_on_the_runs": "A run of rough relaxations has up to four, with the time of all and the steps of the longest.", "run_times": ["rough r²SCAN relaxations of a search, in our DFT code, 8 runs (162 to 164 atoms): 58 to 854 s each on 4 vCPUs (AMD EPYC, Intel Xeon).", "relaxations with a learned potential, and not DFT (164 atoms): 8 s on one shared H100.", "r²SCAN relaxation and single point, in our DFT code, 2 runs (162 to 164 atoms): 186 to 241 s each on 8 vCPUs (AMD EPYC).", "single points in HSE06, DD-PBE0, HISS, with the search for lower states, in our DFT code (164 atoms): 56 s on one H100.", "HSE06 relaxation and single point, in our DFT code (164 atoms): 27 s on one H100.", "r²SCAN force constants by finite differences, in our DFT code, 2 runs (162 to 164 atoms): 350 to 487 s each on 8 vCPUs (AMD EPYC, Intel Xeon).", "the molecule N₂ in each method, with its modes, in our DFT code (2 atoms): 185 s on 8 vCPUs (Intel Xeon).", "rough r²SCAN relaxations of a search, in our DFT code (162 atoms): 96 s on 8 vCPUs (Intel Xeon).", "r²SCAN relaxation and single point, in our DFT code (162 atoms): 12 s on one H200.", "single points in HSE06, DD-PBE0, HISS, with the search for lower states, in our DFT code (162 atoms): 47 s on one H200.", "HSE06 relaxation and single point, in our DFT code (162 atoms): 20 s on one H200.", "single points in r²SCAN, HSE06, DD-PBE0, HISS, with the search for lower states, in our DFT code (162 atoms): 113 s on one H200.", "single points in HSE06, with the search for lower states, in our DFT code (162 atoms): 34 s on one H200."]}